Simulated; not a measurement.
{"formula": "Ca2Au3In6", "space_group": "P-62m", "property": "plasma frequency and Fermi velocity", "method": {"name": "r²SCAN", "program": "The DFT code and BoltzTraP2 26.3.1", "known_error": "In our tests on 28 metals, its plasma frequencies missed the measured ones by 13% in the median and were mostly too high, most of all in the magnets Fe and FeSn, at 1.7 and 2.6 times the measured."}, "notes": ["BoltzTraP2 interpolated the bands from 176 irreducible k-points. The sums over the Fermi surface are at 300 K, without spin–orbit coupling. The plasma frequency is Drude's, unscreened. All electrons are taken to have one mean free path λ, which isn't calculated. Correlations that make electrons heavier are left out."], "values": {"plasma_frequency_eV": 3.96, "rms_fermi_velocity_1e5_m_per_s": 7.04, "resistivity_times_mean_free_path_1e-16_ohm_m2": 23.8, "lowest_plasma_frequency_eV": 3.26, "highest_plasma_frequency_eV": 5.07, "resistivity_times_mean_free_path_along_best_axis_1e-16_ohm_m2": 13.5, "resistivity_times_mean_free_path_along_worst_axis_1e-16_ohm_m2": 38.7}, "structure": {"cell": {"a": 8.375, "c": 4.526}, "sites": [["Ca", "2c", "1/3", "2/3", 0], ["Au", "3g", 0.3809, 0, 0.5], ["In", "3f", 0.2037, 0, 0], ["In", "3g", 0.6979, 0, 0.5]], "relaxed_in": "r²SCAN", "starting_structure": "a guess, made by putting other elements into a known structure and scaling its cell"}, "ground_state": {"method": "r²SCAN", "program": "dft", "energy_above_hull_meV_per_atom": 55, "magnetic_order": "none"}, "notes_on_the_results": {"notes": ["The plasma frequency is 3.26 eV in the ab plane and 5.07 along c, with a root mean square of 3.96. On their own k-mesh, these sums have 0.30 states per eV and atom at the Fermi level.", "The resistivity times λ is 38.7 × 10⁻¹⁶ Ω m² in the ab plane and 13.5 along c, with a harmonic mean of 23.8."]}, "run_times": {"this_property": ["r²SCAN single point with band energies (11 atoms, 225 k-points, bands at 42 k-points): 31 s on 4 vCPUs (AMD EPYC).", "r²SCAN single point with band energies, 4 runs (11 atoms, 225 k-points): from 16 s (bands at 80 k-points) to 55 s (bands at 320 k-points) on 16 vCPUs (AMD EPYC), summing to 2.3 min.", "BoltzTraP2, band interpolation and Boltzmann transport, 3 runs (11 atoms, 7 bands): from 9 s (80 irreducible k-points) to 10 s (42 irreducible k-points) on 4 vCPUs (AMD EPYC), summing to 28 s.", "Together these used 41 vCPU-minutes."]}}